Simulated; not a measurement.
{"material": "Pnma BeAl₂O₄(100) on P6₃/mmc MoS₂(0001)", "family": "junctions of semiconductors and insulators", "design": {"substrate": "MoS2", "film": "BeAl2O4", "fit": 1}, "method": "One abrupt interface between two stoichiometric slabs in vacuum, at 0 K, with the film strained to the substrate. Indices are on the axes of each space group's standard setting. Each crystal was relaxed beforehand in r²SCAN+rVV10 in VASP. The learned potential PET-MAD ranked its faces and endings, and with D3 chose the arrangement, and but for magnetic metals and some other magnets set the film's thinning and inner displacements and each slab's far face, which DFT holds as they are. r²SCAN+rVV10 in our DFT code (PAW, 480 eV, dipole correction) relaxed up to 6 Å on each side of the interface, and the same atoms of each slab alone, for up to three pairs of endings. The values are those of the pair with the highest work of separation less the cost of its two cuts, which is the potential's less what the bare slabs gain in DFT. Band edges are those of the unstrained bulk crystals in HSE06, plus any spin–orbit shift from r²SCAN in VASP, lined up by the atoms' potentials in each slab's middle, and followed to the interface along any field there.", "check_against_measurements": {"summary": "The valence offsets were compared with published measurements on 103 pairs, whatever face was measured, and the conduction offsets on 40, many of them derived from measured gaps. They were 0.91 and 0.93 eV off (root mean square). Half of the valence offsets were within 0.38 eV, but 19 missed by over 1 eV, and the worst by 3.9 eV. Sorted afterwards, those with a face that is said to be made neutral by a partly filled plane, or with a warning of a field, did no better than predicting no change, and those with a gap of over 6 eV were about 1.2 eV off. The work and the dipole are unchecked. About a fifth of the library was added after this comparison: most of its magnets, ordered alloys and semimetals, every crystal of over 24 atoms, and those with Pr, Nd or a noble gas.", "properties": {"valence offset": {"bar": "missed, with a mean error in a change of 0.92 eV, against a bar of 0.35 and 1.76 for predicting no change", "least_change_taken_as_resolved": "0.95 eV"}, "conduction offset": {"bar": "missed, with a mean error in a change of 0.70 eV, against a bar of 0.35 and 1.42 for predicting no change", "least_change_taken_as_resolved": "0.95 eV"}}}, "warnings": ["Only those faces of BeAl₂O₄ that have small cells were tried, so it may have one of lower energy.", "Nothing tests how far the two crystals would react in time, or whether this interface could be grown. Other faces, endings or oxygen contents can give very different values."], "substrate": {"formula": "MoS2", "space_group": "P6_3/mmc", "lattice_lengths_A": [3.175, 3.175, 12.402], "face": "(0001)", "cells_in_the_ending": 1, "outer_planes_before_relaxing": "S, Mo at 1.6 Å", "on_the_relaxed_bare_face": "each element's outermost atom lies at a depth of 0.0 Å for S and 1.6 Å for Mo", "hse06_gap_eV": 1.45, "r2scan_rvv10_gap_without_spin_orbit_coupling_eV": 1.01, "spin_orbit_coupling_included": true, "bare_ionisation_energy_eV": 5.73, "bare_electron_affinity_eV": 4.29}, "film": {"formula": "BeAl2O4", "space_group": "Pnma", "lattice_lengths_A": [9.377, 5.46, 4.415], "face": "(100)", "cells_in_the_ending": 1, "outer_planes_before_relaxing": "Al, O₂ at 0.6 Å, BeO₂ at 1.4 Å, Al₂ at 2.1 Å", "on_the_relaxed_bare_face": "each element's outermost atom lies at a depth of 0.0 Å for O, 0.0 Å for Al and 0.5 Å for Be", "note": "The lattice lengths are the unstrained crystal's, and the bare levels the strained film's.", "hse06_gap_eV": 8.41, "r2scan_rvv10_gap_without_spin_orbit_coupling_eV": 7.38, "spin_orbit_coupling_included": false, "bare_ionisation_energy_eV": 7.13, "bare_electron_affinity_eV": -1.27}, "fit": "3 cells of BeAl₂O₄(100) on 8 of MoS₂(0001), with [010] along [1-100], in 69.8 Å² and 264 atoms; the film is strained by +0.7% and −4.1% in the plane and +1.1% along its normal", "values": {"valence_offset_eV": -0.82, "conduction_offset_eV": 6.14, "work_of_separation_J_per_m2": 0.62, "shortest_distance_across_A": 2.46, "interface_dipole_eV": 0.58, "alignment": "straddling (type I), with the lower conduction edge in MoS₂ and the higher valence edge in MoS₂"}, "standard_errors": {}, "definitions": {"valence_offset_eV": "The film's valence edge less the substrate's.", "conduction_offset_eV": "The film's conduction edge less the substrate's.", "work_of_separation_J_per_m2": "The energy to part the interface into two relaxed slabs, with the film still strained.", "shortest_distance_across_A": "The shortest distance between an atom of the substrate and one of the film.", "interface_dipole_eV": "How far joining raises the film's levels against the substrate's, from where a common vacuum level puts them."}, "search": ["the learned potential PET-MAD, with D3's dispersion, relaxed 32 placings, and has a work of separation of 0.85 J/m² for this one", "MoS₂ ends, before relaxing and in one cell of its face, in S, Mo at 1.6 Å", "BeAl₂O₄ ends, before relaxing and in one cell of its face, in Al, O₂ at 0.6 Å, BeO₂ at 1.4 Å, Al₂ at 2.1 Å"], "other_endings": [], "bonding": "shortest distance across 2.46 Å (Al–S, the film's atom first); contacts within 1.17 times their covalent radii and 0.7 Å of both atoms' shortest: Al–S 2.9 per nm² at 2.46–2.52 Å", "structure": {"cell_A": [[0.0, 5.499, 0.0], [-12.699, 0.0, 0.0], [0.0, 0.0, 56.0]], "symbols": "S Mo S S Mo S S Mo S S Mo S S Mo S S Mo S S Mo S S Mo S S Mo S S Mo S S Mo S S Mo S S Mo S S Mo S S Mo S S Mo S S Mo S S Mo S S Mo S S Mo S S Mo S S Mo S S Mo S S Mo S S Mo S S Mo S S Mo S S Mo S S Mo S S Mo S S Mo S S Mo S Al O O Be O O Al Al O O Be O O Al Al O O Be O O Al Al O O Be O O Al Al O O Be O O Al Al O O Be O O Al Al O O Be O O Al Al O O Be O O Al Al O O Be O O Al Al O O Be O O Al Al O O Be O O Al Al O O Be O O Al Al O O Be O O Al Al O O Be O O Al Al O O Be O O Al Al O O Be O O Al Al O O Be O O Al Al O O Be O O Al Al O O Be O O Al Al O O Be O O Al Al O O Be O O Al Al O O Be O O Al Al O O Be O O Al Al O O Be O O Al", "substrate_atoms": 96, "positions_from_the_learned_potential_A": [[-7.94, 0.92, 7.19], [-9.53, 1.83, 8.74], [-7.94, 0.92, 10.3], [-9.52, 1.83, 13.35], [-7.94, 0.92, 14.9], [-9.52, 1.83, 16.46], [-7.94, 0.92, 19.55], [-9.52, 1.83, 21.1], [-7.94, 0.92, 22.66], [-9.52, 1.86, 25.69], [-7.92, 0.96, 27.24], [-9.52, 1.84, 28.82], [-9.53, 3.67, 7.19], [-11.11, 4.58, 8.74], [-9.53, 3.67, 10.3], [-11.11, 4.58, 13.35], [-9.52, 3.67, 14.9], [-11.11, 4.58, 16.46], [-9.52, 3.67, 19.55], [-11.11, 4.58, 21.1], [-9.52, 3.67, 22.66], [-11.09, 4.59, 25.71], [-9.52, 3.66, 27.28], [-11.13, 4.6, 28.82], [-4.76, 0.92, 7.19], [-6.35, 1.83, 8.74], [-4.76, 0.92, 10.3], [-6.35, 1.83, 13.35], [-4.76, 0.92, 14.9], [-6.35, 1.83, 16.46], [-4.76, 0.92, 19.55], [-6.35, 1.83, 21.1], [-4.76, 0.92, 22.66], [-6.36, 1.85, 25.63], [-4.76, 0.95, 27.17], [-6.31, 1.86, 28.77], [-6.35, 3.67, 7.19], [-7.94, 4.58, 8.74], [-6.35, 3.67, 10.3], [-7.94, 4.58, 13.35], [-6.35, 3.67, 14.9], [-7.94, 4.58, 16.46], [-6.35, 3.67, 19.55], [-7.94, 4.58, 21.1], [-6.35, 3.67, 22.66], [-7.94, 4.59, 25.7], [-6.32, 3.65, 27.2], [-7.86, 4.6, 28.75], [-1.59, 0.92, 7.19], [-3.18, 1.83, 8.74], [-1.59, 0.92, 10.3], [-3.17, 1.83, 13.35], [-1.59, 0.92, 14.9], [-3.17, 1.83, 16.46], [-1.59, 0.92, 19.55], [-3.17, 1.83, 21.1], [-1.59, 0.92, 22.66], [-3.16, 1.84, 25.61], [-1.58, 0.93, 27.19], [-3.17, 1.85, 28.73], [-3.18, 3.67, 7.19], [-4.76, 4.58, 8.74], [-3.18, 3.67, 10.3], [-4.76, 4.58, 13.35], [-3.17, 3.67, 14.9], [-4.76, 4.58, 16.46], [-3.17, 3.67, 19.55], [-4.76, 4.58, 21.1], [-3.17, 3.67, 22.66], [-4.76, 4.59, 25.62], [-3.16, 3.67, 27.16], [-4.72, 4.61, 28.7], [-11.11, 0.92, 7.19], [-0.0, 1.83, 8.74], [-11.11, 0.92, 10.3], [-0.0, 1.83, 13.35], [-11.11, 0.92, 14.9], [-0.0, 1.83, 16.46], [-11.11, 0.92, 19.55], [-0.0, 1.83, 21.1], [-11.11, 0.92, 22.66], [-12.67, 1.86, 25.66], [-11.1, 0.95, 27.25], [-0.02, 1.85, 28.77], [-0.0, 3.67, 7.19], [-1.59, 4.58, 8.74], [-0.0, 3.67, 10.3], [-1.59, 4.58, 13.35], [-0.0, 3.67, 14.9], [-1.59, 4.58, 16.46], [-0.0, 3.67, 19.55], [-1.59, 4.58, 21.1], [-0.0, 3.67, 22.66], [-1.56, 4.59, 25.64], [-0.01, 3.68, 27.24], [-1.64, 4.61, 28.77], [-5.75, 1.82, 48.8], [-6.55, 3.28, 48.81], [-6.55, 0.37, 48.81], [-5.82, 4.57, 48.28], [-4.36, 4.57, 47.93], [-4.39, 1.82, 47.8], [-3.39, 3.27, 47.19], [-3.39, 0.38, 47.19], [-6.52, 4.57, 46.55], [-6.67, 1.82, 46.4], [-5.17, 1.82, 46.19], [-4.44, 3.09, 45.6], [-4.44, 0.55, 45.6], [-5.46, 4.57, 45.04], [-7.56, 1.82, 44.6], [-6.56, 3.28, 44.0], [-6.56, 0.36, 44.0], [-7.28, 4.57, 43.33], [-4.57, 4.57, 43.31], [-4.36, 1.82, 43.08], [-5.47, 3.2, 42.45], [-5.47, 0.45, 42.45], [-6.57, 4.57, 41.82], [-6.37, 1.82, 41.59], [-3.65, 1.82, 41.57], [-4.38, 3.11, 40.9], [-4.38, 0.53, 40.9], [-3.38, 4.57, 40.29], [-5.49, 1.82, 39.87], [-6.5, 3.28, 39.26], [-6.5, 0.36, 39.26], [-5.77, 4.57, 38.59], [-4.25, 4.57, 38.57], [-4.46, 1.82, 38.34], [-3.35, 3.2, 37.71], [-3.35, 0.45, 37.71], [-6.48, 4.57, 37.08], [-6.69, 1.82, 36.86], [-5.17, 1.82, 36.83], [-4.44, 3.11, 36.16], [-4.44, 0.53, 36.17], [-5.44, 4.57, 35.53], [-7.57, 1.82, 35.11], [-6.56, 3.3, 34.55], [-6.56, 0.34, 34.55], [-7.29, 4.57, 33.92], [-4.57, 4.57, 33.8], [-4.4, 1.82, 33.61], [-5.5, 3.14, 32.95], [-5.49, 0.5, 32.95], [-6.52, 4.57, 32.34], [-6.45, 1.82, 32.22], [-3.68, 1.82, 31.95], [-4.39, 3.12, 31.4], [-4.39, 0.52, 31.4], [-3.56, 4.57, 31.19], [-9.98, 1.82, 48.8], [-10.78, 3.28, 48.81], [-10.78, 0.37, 48.81], [-10.05, 4.57, 48.28], [-8.59, 4.57, 47.93], [-8.62, 1.82, 47.8], [-7.63, 3.27, 47.19], [-7.63, 0.38, 47.19], [-10.75, 4.57, 46.55], [-10.91, 1.82, 46.4], [-9.4, 1.82, 46.19], [-8.67, 3.09, 45.6], [-8.67, 0.55, 45.6], [-9.69, 4.57, 45.04], [-11.79, 1.82, 44.6], [-10.79, 3.28, 44.0], [-10.79, 0.36, 44.0], [-11.52, 4.57, 43.33], [-8.8, 4.57, 43.31], [-8.6, 1.82, 43.08], [-9.7, 3.2, 42.45], [-9.7, 0.45, 42.45], [-10.81, 4.57, 41.82], [-10.6, 1.82, 41.59], [-7.89, 1.82, 41.57], [-8.61, 3.11, 40.9], [-8.61, 0.53, 40.9], [-7.61, 4.57, 40.29], [-9.72, 1.82, 39.87], [-10.73, 3.28, 39.26], [-10.73, 0.36, 39.26], [-10.0, 4.57, 38.59], [-8.48, 4.57, 38.57], [-8.69, 1.82, 38.34], [-7.58, 3.2, 37.71], [-7.58, 0.45, 37.71], [-10.71, 4.57, 37.08], [-10.92, 1.82, 36.86], [-9.4, 1.82, 36.83], [-8.68, 3.11, 36.16], [-8.68, 0.53, 36.17], [-9.68, 4.57, 35.53], [-11.8, 1.82, 35.11], [-10.8, 3.3, 34.56], [-10.8, 0.35, 34.56], [-11.53, 4.57, 33.92], [-8.8, 4.57, 33.82], [-8.63, 1.82, 33.63], [-9.73, 3.14, 32.97], [-9.73, 0.5, 32.97], [-10.75, 4.57, 32.38], [-10.69, 1.82, 32.24], [-7.93, 1.82, 31.97], [-8.64, 3.13, 31.42], [-8.65, 0.51, 31.42], [-7.81, 4.57, 31.19], [-1.52, 1.82, 48.8], [-2.32, 3.28, 48.81], [-2.31, 0.37, 48.81], [-1.58, 4.57, 48.28], [-0.12, 4.57, 47.93], [-0.15, 1.82, 47.8], [-11.86, 3.27, 47.19], [-11.86, 0.38, 47.19], [-2.29, 4.57, 46.55], [-2.44, 1.82, 46.4], [-0.94, 1.82, 46.19], [-0.21, 3.09, 45.6], [-0.21, 0.55, 45.6], [-1.22, 4.57, 45.04], [-3.33, 1.82, 44.6], [-2.33, 3.28, 44.0], [-2.33, 0.36, 44.0], [-3.05, 4.57, 43.33], [-0.34, 4.57, 43.31], [-0.13, 1.82, 43.08], [-1.24, 3.2, 42.45], [-1.24, 0.45, 42.45], [-2.34, 4.57, 41.82], [-2.13, 1.82, 41.59], [-12.12, 1.82, 41.57], [-0.14, 3.11, 40.9], [-0.14, 0.53, 40.9], [-11.84, 4.57, 40.29], [-1.26, 1.82, 39.87], [-2.26, 3.28, 39.26], [-2.26, 0.36, 39.26], [-1.54, 4.57, 38.59], [-0.02, 4.57, 38.57], [-0.22, 1.82, 38.34], [-11.82, 3.2, 37.71], [-11.82, 0.45, 37.71], [-2.25, 4.57, 37.08], [-2.45, 1.82, 36.86], [-0.93, 1.82, 36.83], [-0.21, 3.11, 36.16], [-0.21, 0.53, 36.17], [-1.21, 4.57, 35.53], [-3.33, 1.82, 35.1], [-2.33, 3.3, 34.55], [-2.33, 0.35, 34.55], [-3.06, 4.57, 33.92], [-0.34, 4.57, 33.82], [-0.17, 1.82, 33.62], [-1.25, 3.15, 32.95], [-1.25, 0.5, 32.95], [-2.29, 4.57, 32.35], [-2.21, 1.82, 32.22], [-12.15, 1.82, 31.95], [-0.15, 3.15, 31.41], [-0.15, 0.5, 31.41], [-11.97, 4.57, 31.16]], "relaxed_positions_A": [[-7.94, 0.92, 7.19], [-9.53, 1.83, 8.74], [-7.94, 0.92, 10.3], [-9.52, 1.83, 13.35], [-7.94, 0.92, 14.9], [-9.52, 1.83, 16.46], [-7.94, 0.92, 19.55], [-9.52, 1.83, 21.1], [-7.94, 0.92, 22.66], [-9.52, 1.86, 25.75], [-7.92, 0.95, 27.3], [-9.51, 1.84, 28.89], [-9.53, 3.67, 7.19], [-11.11, 4.58, 8.74], [-9.53, 3.67, 10.3], [-11.11, 4.58, 13.35], [-9.52, 3.67, 14.9], [-11.11, 4.58, 16.46], [-9.52, 3.67, 19.55], [-11.11, 4.58, 21.1], [-9.52, 3.67, 22.66], [-11.09, 4.59, 25.78], [-9.51, 3.66, 27.34], [-11.13, 4.6, 28.88], [-4.76, 0.92, 7.19], [-6.35, 1.83, 8.74], [-4.76, 0.92, 10.3], [-6.35, 1.83, 13.35], [-4.76, 0.92, 14.9], [-6.35, 1.83, 16.46], [-4.76, 0.92, 19.55], [-6.35, 1.83, 21.1], [-4.76, 0.92, 22.66], [-6.36, 1.84, 25.7], [-4.75, 0.93, 27.23], [-6.3, 1.84, 28.84], [-6.35, 3.67, 7.19], [-7.94, 4.58, 8.74], [-6.35, 3.67, 10.3], [-7.94, 4.58, 13.35], [-6.35, 3.67, 14.9], [-7.94, 4.58, 16.46], [-6.35, 3.67, 19.55], [-7.94, 4.58, 21.1], [-6.35, 3.67, 22.66], [-7.94, 4.59, 25.76], [-6.31, 3.66, 27.26], [-7.86, 4.6, 28.81], [-1.59, 0.92, 7.19], [-3.18, 1.83, 8.74], [-1.59, 0.92, 10.3], [-3.17, 1.83, 13.35], [-1.59, 0.92, 14.9], [-3.17, 1.83, 16.46], [-1.59, 0.92, 19.55], [-3.17, 1.83, 21.1], [-1.59, 0.92, 22.66], [-3.15, 1.83, 25.67], [-1.58, 0.93, 27.24], [-3.16, 1.84, 28.79], [-3.18, 3.67, 7.19], [-4.76, 4.58, 8.74], [-3.18, 3.67, 10.3], [-4.76, 4.58, 13.35], [-3.17, 3.67, 14.9], [-4.76, 4.58, 16.46], [-3.17, 3.67, 19.55], [-4.76, 4.58, 21.1], [-3.17, 3.67, 22.66], [-4.76, 4.59, 25.68], [-3.16, 3.66, 27.22], [-4.72, 4.6, 28.76], [-11.11, 0.92, 7.19], [-0.0, 1.83, 8.74], [-11.11, 0.92, 10.3], [0.0, 1.83, 13.35], [-11.11, 0.92, 14.9], [0.0, 1.83, 16.46], [-11.11, 0.92, 19.55], [0.0, 1.83, 21.1], [-11.11, 0.92, 22.66], [-12.66, 1.85, 25.72], [-11.1, 0.95, 27.31], [-0.03, 1.84, 28.83], [-0.0, 3.67, 7.19], [-1.59, 4.58, 8.74], [-0.0, 3.67, 10.3], [-1.59, 4.58, 13.35], [0.0, 3.67, 14.9], [-1.59, 4.58, 16.46], [0.0, 3.67, 19.55], [-1.59, 4.58, 21.1], [0.0, 3.67, 22.66], [-1.55, 4.59, 25.7], [-0.01, 3.66, 27.29], [-1.62, 4.6, 28.82], [-5.75, 1.82, 48.82], [-6.55, 3.28, 48.83], [-6.55, 0.37, 48.84], [-5.82, 4.57, 48.3], [-4.36, 4.57, 47.95], [-4.39, 1.82, 47.82], [-3.4, 3.27, 47.21], [-3.4, 0.38, 47.21], [-6.53, 4.57, 46.57], [-6.68, 1.82, 46.42], [-5.18, 1.82, 46.22], [-4.44, 3.09, 45.62], [-4.44, 0.55, 45.62], [-5.46, 4.57, 45.06], [-7.56, 1.82, 44.62], [-6.56, 3.28, 44.02], [-6.56, 0.36, 44.02], [-7.29, 4.57, 43.35], [-4.57, 4.57, 43.33], [-4.37, 1.82, 43.1], [-5.47, 3.2, 42.47], [-5.47, 0.45, 42.47], [-6.58, 4.57, 41.84], [-6.37, 1.82, 41.61], [-3.66, 1.82, 41.59], [-4.38, 3.11, 40.93], [-4.38, 0.53, 40.92], [-3.38, 4.57, 40.31], [-5.49, 1.82, 39.9], [-6.5, 3.28, 39.29], [-6.5, 0.36, 39.28], [-5.77, 4.57, 38.61], [-4.26, 4.57, 38.59], [-4.46, 1.82, 38.37], [-3.35, 3.2, 37.74], [-3.36, 0.45, 37.74], [-6.48, 4.57, 37.11], [-6.69, 1.82, 36.88], [-5.17, 1.82, 36.86], [-4.45, 3.11, 36.19], [-4.45, 0.53, 36.19], [-5.44, 4.57, 35.58], [-7.57, 1.82, 35.15], [-6.56, 3.3, 34.57], [-6.56, 0.35, 34.57], [-7.3, 4.57, 33.97], [-4.57, 4.57, 33.8], [-4.4, 1.82, 33.62], [-5.51, 3.14, 32.99], [-5.51, 0.51, 32.99], [-6.51, 4.57, 32.36], [-6.46, 1.82, 32.23], [-3.69, 1.82, 31.98], [-4.41, 3.12, 31.39], [-4.41, 0.53, 31.4], [-3.59, 4.57, 31.3], [-9.99, 1.82, 48.82], [-10.79, 3.28, 48.83], [-10.78, 0.37, 48.84], [-10.05, 4.57, 48.3], [-8.59, 4.57, 47.95], [-8.62, 1.82, 47.82], [-7.63, 3.27, 47.21], [-7.63, 0.38, 47.21], [-10.76, 4.57, 46.57], [-10.91, 1.82, 46.42], [-9.41, 1.82, 46.22], [-8.68, 3.09, 45.62], [-8.68, 0.55, 45.62], [-9.69, 4.57, 45.06], [-11.8, 1.82, 44.62], [-10.8, 3.28, 44.02], [-10.79, 0.36, 44.02], [-11.52, 4.57, 43.35], [-8.81, 4.57, 43.33], [-8.6, 1.82, 43.1], [-9.71, 3.2, 42.47], [-9.71, 0.45, 42.47], [-10.81, 4.57, 41.84], [-10.6, 1.82, 41.61], [-7.89, 1.82, 41.59], [-8.61, 3.11, 40.93], [-8.61, 0.53, 40.92], [-7.61, 4.57, 40.31], [-9.73, 1.82, 39.9], [-10.73, 3.28, 39.29], [-10.73, 0.36, 39.28], [-10.01, 4.57, 38.61], [-8.49, 4.57, 38.59], [-8.69, 1.82, 38.37], [-7.59, 3.2, 37.74], [-7.59, 0.45, 37.74], [-10.72, 4.57, 37.11], [-10.92, 1.82, 36.88], [-9.4, 1.82, 36.86], [-8.68, 3.11, 36.19], [-8.68, 0.53, 36.19], [-9.68, 4.57, 35.58], [-11.81, 1.82, 35.15], [-10.8, 3.3, 34.58], [-10.8, 0.35, 34.58], [-11.53, 4.57, 33.97], [-8.8, 4.57, 33.82], [-8.63, 1.82, 33.63], [-9.74, 3.14, 33.0], [-9.74, 0.51, 33.0], [-10.75, 4.57, 32.4], [-10.69, 1.82, 32.24], [-7.94, 1.82, 31.99], [-8.65, 3.12, 31.42], [-8.65, 0.52, 31.42], [-7.82, 4.57, 31.27], [-1.52, 1.82, 48.82], [-2.32, 3.28, 48.83], [-2.32, 0.37, 48.84], [-1.59, 4.57, 48.3], [-0.13, 4.57, 47.95], [-0.16, 1.82, 47.82], [-11.86, 3.27, 47.21], [-11.86, 0.38, 47.21], [-2.29, 4.57, 46.57], [-2.44, 1.82, 46.42], [-0.94, 1.82, 46.22], [-0.21, 3.09, 45.62], [-0.21, 0.55, 45.62], [-1.23, 4.57, 45.06], [-3.33, 1.82, 44.62], [-2.33, 3.28, 44.02], [-2.33, 0.36, 44.02], [-3.05, 4.57, 43.35], [-0.34, 4.57, 43.33], [-0.14, 1.82, 43.1], [-1.24, 3.2, 42.47], [-1.24, 0.45, 42.47], [-2.34, 4.57, 41.84], [-2.14, 1.82, 41.61], [-12.12, 1.82, 41.59], [-0.15, 3.11, 40.93], [-0.15, 0.53, 40.92], [-11.84, 4.57, 40.31], [-1.26, 1.82, 39.9], [-2.27, 3.28, 39.29], [-2.27, 0.36, 39.28], [-1.54, 4.57, 38.61], [-0.02, 4.57, 38.59], [-0.23, 1.82, 38.37], [-11.82, 3.2, 37.74], [-11.82, 0.45, 37.74], [-2.25, 4.57, 37.11], [-2.46, 1.82, 36.88], [-0.94, 1.82, 36.86], [-0.21, 3.11, 36.19], [-0.21, 0.53, 36.19], [-1.21, 4.57, 35.58], [-3.34, 1.82, 35.14], [-2.33, 3.29, 34.57], [-2.33, 0.35, 34.57], [-3.06, 4.57, 33.97], [-0.34, 4.57, 33.82], [-0.16, 1.82, 33.62], [-1.27, 3.14, 32.98], [-1.27, 0.5, 32.98], [-2.28, 4.57, 32.37], [-2.21, 1.82, 32.22], [-12.16, 1.82, 31.98], [-0.16, 3.14, 31.4], [-0.16, 0.51, 31.39], [-11.99, 4.57, 31.24]], "largest_force_eV_per_A": 0.076}, "run_times": ["structure search with the learned potential PET-MAD and D3 (264 atoms): 1,177 s on 16 vCPUs (AMD EPYC).", "r²SCAN+rVV10 potentials and edges of a bulk crystal in our DFT code, 2 runs (6 to 28 atoms): 4 to 5 s each on 16 vCPUs (AMD EPYC, Intel Xeon).", "HSE06 band edges of a bulk crystal in our DFT code, 2 runs (6 to 28 atoms): 6 to 11 s each on 16 vCPUs (AMD EPYC).", "r²SCAN+rVV10 relaxation of a slab in our DFT code, 3 runs (96 to 264 atoms): 34 to 938 s each on 16 vCPUs (AMD EPYC).", "r²SCAN+rVV10 single point of a slab in our DFT code, 3 runs (96 to 264 atoms): 40 to 533 s each on 16 vCPUs (AMD EPYC, Intel Xeon)."]}